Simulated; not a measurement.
{"series": "The 180° wall on (010), with the tetragonal pattern reversed and the polar layers in register, which is locally Pbca, moving so that the threefold oxygens pass through the cations' plane, into the next tetrahedron along c, in bulk HfO₂ that is strained across its polar axis", "what_changes": "the strain along a", "about": "These values are gathered from the members' own records, and the series may have further members that aren't given here. A pair of members is compared in the methods that have both. The methods disagree on it if two put it in opposite orders, each by more than any stated margin, and it's otherwise too close to tell if one is within that margin. Signs are counted likewise. A percentage is null where the mean size is within the margin. Agreement between methods doesn't show that they're right.", "quantities": [{"quantity": "the wall's energy, in mJ/m²", "methods_and_checks": ["Plane-wave PAW DFT at 0 K in the DFT code. r²SCAN+rVV10, r²SCAN and PBEsol each have their own structures, and the LDA and HSE06 are single points on the first's, scaled to their own lattices. No directly measured wall energy was found to check these against."], "members": [{"member": "−3%", "r²SCAN+rVV10": -59.8, "r²SCAN": -52.4, "PBEsol": -50.2, "LDA": -53.5, "HSE06": -46.3}, {"member": "−1.5%", "r²SCAN+rVV10": -50.6, "r²SCAN": -41.9, "PBEsol": -42.1, "LDA": -47.1, "HSE06": -35.5}, {"member": "0%", "r²SCAN+rVV10": -38.5, "r²SCAN": -27.4, "PBEsol": -31.4, "LDA": -39.1, "HSE06": -20.8}, {"member": "+3%", "r²SCAN+rVV10": 5.2, "r²SCAN": 28.1, "PBEsol": 7.5, "LDA": -13.8, "HSE06": 36.7}], "agreement": {"margin": 2.0, "all methods": {"on_each_member's_sign": {"agree": 3, "disagree": 1}, "on_each_pair's_order": {"agree": 6, "disagree": 0}}, "r²SCAN against r²SCAN+rVV10": {"on_each_member's_sign": {"agree": 4, "disagree": 0}, "on_each_pair's_order": {"agree": 6, "disagree": 0}, "mean_difference": 12.5, "mean_absolute_difference_as_percent_of_the_mean_size": 32.5, "mean_absolute_difference_in_changes_between_members_as_percent_of_their_mean_size": 23.6}, "PBEsol against r²SCAN+rVV10": {"on_each_member's_sign": {"agree": 4, "disagree": 0}, "on_each_pair's_order": {"agree": 6, "disagree": 0}, "mean_difference": 6.87, "mean_absolute_difference_as_percent_of_the_mean_size": 17.8, "mean_absolute_difference_in_changes_between_members_as_percent_of_their_mean_size": 11.3}, "LDA against r²SCAN+rVV10": {"on_each_member's_sign": {"agree": 3, "disagree": 1}, "on_each_pair's_order": {"agree": 6, "disagree": 0}, "mean_difference": -2.45, "mean_absolute_difference_as_percent_of_the_mean_size": 19.1, "mean_absolute_difference_in_changes_between_members_as_percent_of_their_mean_size": 38.6}, "HSE06 against r²SCAN+rVV10": {"on_each_member's_sign": {"agree": 4, "disagree": 0}, "on_each_pair's_order": {"agree": 6, "disagree": 0}, "mean_difference": 19.5, "mean_absolute_difference_as_percent_of_the_mean_size": 50.5, "mean_absolute_difference_in_changes_between_members_as_percent_of_their_mean_size": 27.3}}}, {"quantity": "the barrier to one step of the whole wall, in mJ/m²", "methods_and_checks": ["Plane-wave PAW DFT at 0 K in the DFT code. r²SCAN+rVV10, r²SCAN and PBEsol each have their own structures, and the LDA and HSE06 are single points on the first's, scaled to their own lattices. These barriers are for a periodic cell, and none has been checked against a measurement. In AlN eight defects' effects on one changed by 100% of their mean size, on average, in a cell of twice the area."], "members": [{"member": "−3%", "note": "In r²SCAN: The band passes a form that lies at least 28 meV below both its ends (6% of its height), which the values leave out. The barrier counts from the wall's own form, and a band can pass a monoclinic layer that lies lower than its images show.", "r²SCAN": 254.8, "PBEsol": 244.4, "LDA": 268.3, "HSE06": 279.2}, {"member": "−1.5%", "note": "The barrier counts from the wall's own form, and a band can pass a monoclinic layer that lies lower than its images show.", "r²SCAN": 250.5, "PBEsol": 238.1, "LDA": 256.0, "HSE06": 271.6}, {"member": "0%", "note": "The barrier counts from the wall's own form, and a band can pass a monoclinic layer that lies lower than its images show.", "PBEsol": 231.5, "LDA": 244.8, "HSE06": 266.7}, {"member": "+3%", "note": "The barrier counts from the wall's own form, and a band can pass a monoclinic layer that lies lower than its images show.", "r²SCAN+rVV10": 235.5, "r²SCAN": 251.2, "LDA": 230.6, "HSE06": 276.0}]}]}